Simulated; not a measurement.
{"property": "local vibrational modes of a defect", "host": "polar orthorhombic HfO₂", "formula": "HfO2", "defect": "La on a site of Hf paired with N on a site of O", "symbol": "La_Hf–N_O", "charge": "+1", "space_group_of_the_host": "Pca2_1", "series": ["Local modes of N on a site of O paired with another defect, in polar orthorhombic HfO₂", "Local modes of La_Hf–N_O in polar orthorhombic HfO₂, by charge", "Local modes of La_Hf–N_O(+1) across hosts"], "method": "Every value is calculated by DFT, and not measured, in the plane-wave PAW program VASP 6.6.1, and is in the meta-GGA r²SCAN unless it's under another method's name. The cell has 96 sites, on the lattice of r²SCAN in our DFT code, with one mean-value k-point, a cutoff of 500 eV and the PAW files Hf_sv_GW, La_GW, N_GW_new and O_GW_new. Its charge has a uniform background, and its forces no correction for that. Each run began with a rough one in PBEsol, from neutral atoms, whose mismatch in charge can set off a BRMIX warning there. The form and spin that it starts from were the lowest at this charge in HSE06, in a search of many sites, shapes and spins in our DFT code, on an earlier build, in which this charge is stable for some Fermi levels. That leaves out states whose carrier spreads into the host's bands. Such a search misses a lower form in about 4% of cases. r²SCAN relaxed that start, and moved the light atom (N#1) by ±0.02 Å along three axes. The other force constants began as the perfect supercell's in r²SCAN, with guessed springs for new bonds. Those that a local mode needs were then calculated, by further moves along it, until at least 95% of it lay along calculated moves. That analysis is by our own code. To compare methods, the screened hybrid HSE06 and the GGAs PBEsol and RPBE were each set to relax the defect in that cell, and to move it there along the highest of those modes, up to three (only the highest of a degenerate set), allowing for a small change in their shape. All keep that one lattice. Each method's own would change its values. There is no dispersion term, spin–orbit coupling, temperature or zero-point expansion of the lattice.", "lab_check": "For modes of heavier atoms, r²SCAN passed a check against 45 measured lines in semiconductors, with none in an oxide. It found no mode for one. Its harmonic values of the rest were 2.0% off on average and 9% at worst, and its changes between defects in one host were 8% off, with the right sign in 269 of the 270 that were over 3%. HSE06 was about 2% off, and PBEsol and RPBE 3 to 4% too low. Over both H and heavier atoms, 45 isotope shifts were 4.6% off. Most of the measured lines were read in abstracts, reviews and tables, and no mode in a gap of the host's bands was among them.", "known_error": "In 95 defects in oxides, nitrides and other crystals with wide gaps, a cell of about twice this size changed local modes by 0.5% on average and 2.6% at most, but for one that relaxed otherwise. A 2×2×2 k-mesh changed those of about 120 defects by 0.2% on average and 3% at most. Harder PAW files at 950 eV changed 115 defects' modes by 0.5% on average and 7% at most. Moving every atom changed three defects' by at most 0.2%. A mode near a band's edge can count as local in one cell and not in another, and one can be missed if it's weakly localised, above all in a gap, or if it lies mostly on a displaced neighbour. Under 1,000 cm⁻¹ HSE06's values, which come from its forces, are now and then rough. ", "definitions": "A local mode here lies outside the perfect crystal's phonon bands (over 1% above their top, or in a gap and 2.5% clear of them), and has at least 30% of its kinetic energy on the light atoms and their neighbours. The defect's other atoms may have modes of their own, which are given apart, and only where they were calculated and lie over 2% above the bands. The point group is that of the atoms within about 3 Å of the defect, to 0.05 Å. Modes that it makes degenerate are given as one, at their mean, since the cell's shape and its k-points can split them, and can lower the point group too. Wavenumbers are harmonic unless they're called anharmonic, and are for each element's commonest isotope. Whether a mode shows in infrared absorption or Raman scattering isn't calculated. A light atom's force constants and own wavenumbers are with every other atom held, along its three principal axes, and aren't lines of a spectrum. Its quartiles are those of the wavenumbers among which its kinetic energy along that axis is shared once all atoms move. Inside the host's bands these are rough, since they rest mostly on the perfect crystal's force constants, and are no sharp lines. A small v is a vacancy.", "notes": ["In the search this charge was stable over less than 0.15 eV of Fermi levels in HSE06, so it may not occur in equilibrium."], "structure_in_r²SCAN": {"shape": "One La lies on a 7-fold site of Hf, with 7 O at 2.31 to 2.86 Å and 1 N at 2.71 Å. One N lies 0.97 Å from a 3-fold site of O, with 1 O at 1.39 Å, 3 Hf at 2.17 to 2.95 Å and 1 La at 2.71 Å. Those two atoms are 2.71 Å apart. Of the host's other atoms, these have drawn together: Hf–O from 3.25 to 2.28 Å.", "point_group": "C1", "atoms_Å": {"N#1": "0.000 0.000 0.000", "O#2": "-0.165 1.325 -0.401", "Hf#3": "-1.778 -0.073 1.245", "Hf#4": "1.060 0.192 -1.888", "La#5": "1.134 -2.309 0.858", "Hf#6": "1.315 2.471 0.926"}, "largest_force_left_eV/Å": 0.008}, "electrons_in_r²SCAN": {"net_spin_μB": 1, "moments_in_the_atoms'_spheres_μB": {"N#1": 0.56, "O#2": 0.12}, "least_gap_within_one_spin_at_the_k_point_eV": 1.92, "energies_of_other_net_spins_above_it_unrelaxed_eV": {"3 μB": 4.76}}, "top_of_the_host's_phonon_bands_in_r²SCAN": "786 cm⁻¹, from the force constants of a perfect cell of 144 sites. Those lack the long-range field of the longest longitudinal optical waves, which may lie higher, or in a gap. Without that field a gap among the optical bands can also close, and a mode in it then isn't listed.", "local_modes": [{"r²SCAN_wavenumber_cm⁻¹": 1010, "degeneracy": 1, "lies": "28% above the host's phonon bands", "motion": "It mainly stretches O#2–N#1.", "shares_of_its_kinetic_energy": {"N#1": 0.54, "O#2": 0.45}, "moves_for_a_longest_of_1": {"N#1": "0.03 -0.92 0.39", "O#2": "-0.13 0.80 -0.25"}, "changes_of_bonds_with_those_moves": {"N#1–O#2": 1.84, "N#1–Hf#3": -0.23, "N#1–Hf#4": 0.41, "N#1–La#5": -0.93, "N#1–Hf#6": 0.64}, "isotopes_in_r²SCAN": [{"change": "¹⁵N in place of ¹⁴N at N#1", "wavenumber_cm⁻¹": 992, "shift_cm⁻¹": -18.3}, {"change": "¹⁸O in place of ¹⁶O at O#2", "wavenumber_cm⁻¹": 985, "shift_cm⁻¹": -25.3}], "by_method_cm⁻¹": {"r²SCAN": 1010, "HSE06": 1090, "PBEsol": 1011, "RPBE": 984}, "methods'_range_as_%_of_their_mean": 10.3}], "light_atoms_in_r²SCAN": [{"atom": "N#1", "neighbours_Å": {"O#2": 1.394, "Hf#3": 2.172, "Hf#4": 2.173, "La#5": 2.712, "Hf#6": 2.948}, "principal_axes": [{"axis": "-0.15 -0.85 0.50", "force_constant_eV/Å²": 31.3, "own_wavenumber_cm⁻¹": 780, "quartiles_cm⁻¹": [240, 1010, 1010]}, {"axis": "-0.68 0.46 0.57", "force_constant_eV/Å²": 19.0, "own_wavenumber_cm⁻¹": 607, "quartiles_cm⁻¹": [570, 640, 680]}, {"axis": "0.72 0.26 0.65", "force_constant_eV/Å²": 6.26, "own_wavenumber_cm⁻¹": 349, "quartiles_cm⁻¹": [280, 330, 400]}]}], "bonds_by_method_Å": {"N#1–O#2": {"r²SCAN": 1.394, "HSE06": 1.372, "PBEsol": 1.388, "RPBE": 1.402}}, "host_crystal": {"primitive_cell_Å": ["0.0000 5.0301 0.0000", "0.0000 0.0000 5.0588", "5.2461 0.0000 0.0000"], "supercell_matrices": {"96 sites": [[0, 0, 2], [1, 2, 0], [-2, 0, 1]]}}, "run_times": ["r²SCAN relaxation, force constants and local modes, in VASP, in the small cell (96 atoms): 3,277 s on 32 vCPUs (AMD EPYC).", "HSE06 relaxation and displacements, in VASP, in the small cell (96 atoms): 21,942 s on 32 vCPUs (AMD EPYC).", "PBEsol relaxation and displacements, in VASP, in the small cell (96 atoms): 1,593 s on 32 vCPUs (AMD EPYC).", "RPBE relaxation and displacements, in VASP, in the small cell (96 atoms): 1,917 s on 32 vCPUs (Intel Xeon).", "r²SCAN single point at another spin, in VASP, in the small cell (96 atoms): 401 s on 32 vCPUs (Intel Xeon)."]}